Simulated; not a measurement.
{"series": "Adsorption of AlMe2Cl on H-ended Si", "what_changes": "the face", "about": "These values are gathered from the members' own records, and the series may have further members that aren't given here. A pair of members is compared in the methods that have both. The methods disagree on it if two put it in opposite orders, each by more than any stated margin, and it's otherwise too close to tell if one is within that margin. Signs are counted likewise. A percentage is null where the mean size is within the margin. Agreement between methods doesn't show that they're right.", "quantities": [{"quantity": "adsorption energy, in eV", "methods_and_checks": ["Plane-wave PAW DFT, with one adsorbate in a periodic slab's cell. A learned potential proposed the poses, r²SCAN+rVV10 relaxed the best, and the other functionals took its lowest structure, which they relaxed again on metals and left as it was elsewhere, so another form may be lower in them. Each value is for the lowest structure found in which the adsorbate stays whole, counted from the clean slab and the free adsorbate, and is negative for binding. A member that reacted in every start, or in effect in its lowest structure, is missing. Reactions weren't searched for and no barrier was calculated, so a member with no remark on a lower product may be only metastable too. Members can also differ in their cell, as each one's coverage shows, and unlike surfaces in their slab's thickness and in how fully they're ended."], "members": [{"member": "Si(100)-(2×1), with one H on each dimer atom", "note": "0.8 per nm²; Al partly bonded to the surface's H at 1.91 Å; counted from the monomer, though its vapour can be largely dimers; its class is unchecked against measurements", "r²SCAN+rVV10": -0.59, "rev-vdW-DF2": -0.55, "RPBE-D3": -0.5, "HSE06-D3": -0.74, "ωB97M-V": -0.66}, {"member": "Si(110), with one H on each top Si atom", "note": "0.8 per nm²; Al partly bonded to the surface's H at 2.06 Å; counted from the monomer, though its vapour can be largely dimers; its class is unchecked against measurements", "r²SCAN+rVV10": -0.5, "rev-vdW-DF2": -0.48, "RPBE-D3": -0.46, "HSE06-D3": -0.61, "ωB97M-V": -0.54}, {"member": "Si(111), with one H on each top Si atom", "note": "0.9 per nm²; Al partly bonded to the surface's H at 2.01 Å; counted from the monomer, though its vapour can be largely dimers; its class is unchecked against measurements", "r²SCAN+rVV10": -0.44, "rev-vdW-DF2": -0.46, "RPBE-D3": -0.45, "HSE06-D3": -0.61, "ωB97M-V": -0.48}], "agreement": {"margin": 0.05, "all methods": {"on_each_member's_sign": {"agree": 3, "disagree": 0}, "on_each_pair's_order": {"agree": 0, "disagree": 0, "too_close_to_tell": 3}}, "rev-vdW-DF2 against r²SCAN+rVV10": {"on_each_member's_sign": {"agree": 3, "disagree": 0}, "on_each_pair's_order": {"agree": 2, "disagree": 0, "too_close_to_tell": 1}, "mean_difference": 0.0133, "mean_absolute_difference_as_percent_of_the_mean_size": 5.2, "mean_absolute_difference_in_changes_between_members_as_percent_of_their_mean_size": 40.0}, "RPBE-D3 against r²SCAN+rVV10": {"on_each_member's_sign": {"agree": 3, "disagree": 0}, "on_each_pair's_order": {"agree": 0, "disagree": 0, "too_close_to_tell": 3}, "mean_difference": 0.04, "mean_absolute_difference_as_percent_of_the_mean_size": 9.2, "mean_absolute_difference_in_changes_between_members_as_percent_of_their_mean_size": 66.7}, "HSE06-D3 against r²SCAN+rVV10": {"on_each_member's_sign": {"agree": 3, "disagree": 0}, "on_each_pair's_order": {"agree": 2, "disagree": 0, "too_close_to_tell": 1}, "mean_difference": -0.143, "mean_absolute_difference_as_percent_of_the_mean_size": 28.1, "mean_absolute_difference_in_changes_between_members_as_percent_of_their_mean_size": 40.0}, "ωB97M-V against r²SCAN+rVV10": {"on_each_member's_sign": {"agree": 3, "disagree": 0}, "on_each_pair's_order": {"agree": 3, "disagree": 0}, "mean_difference": -0.05, "mean_absolute_difference_as_percent_of_the_mean_size": 9.8, "mean_absolute_difference_in_changes_between_members_as_percent_of_their_mean_size": 20.0}}}]}